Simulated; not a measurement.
{"formula": "La4SnP2", "space_group": "I-42d", "property": "orbital make-up of the electronic states", "method": {"name": "r²SCAN+rVV10, with Löwdin's projections of the states", "program": "our DFT code", "known_error": "In our tests on 61 crystals, our DFT code and VASP agreed within 0.05 eV on a centre and 1 point on a share nine times in ten, but another choice of orbitals often changes a share by 10 to 60% of itself, and typically moves a centre by 0.1 eV, or by 0.3 for an early metal's d and 0.7 for a metal's p."}, "notes": ["Our DFT code projects the states on free atoms' orbitals, made orthogonal by Löwdin's method, and our own script averages over energy, so counts and shares are approximate.", "A shell's centre is the mean energy of the middle 80% of its filled states, over all its element's atoms, and its marks are the means around their 10% and 90% points. Its count includes its share of the bonds, so a formally empty shell has one too.", "Energies are from the Fermi level, and states are counted down to −12 eV, or −17 for La 5d, Sn 5s, Sn 5p and P 3p. A shell may have gaps between its marks, so its centre is a mean and needn't be a level. Weight in a distant band can pull a mark far out, and the centre too.", "Densities of states are of both spins, and are converged to about 5%, except beside narrow peaks and in dips. Those at the Fermi level are averaged over about 0.1 eV, so beside a steep edge they take in its tail.", "The rest of the states lies in shells that aren't named, such as most elements' outer s, or in no orbital, as between the atoms. Most metals' empty p shells aren't projected on, so their neighbours' counts and shares take in part of that weight.", "The d shell of La is wide enough to take in part of the neighbours' states, so its weight in the filled states and at the Fermi level can be too high.", "The f shell of La is empty in the free atom, so its count is mixed in from other states, and its weight in the filled states and at the Fermi level depends much on the projection.", "These states are calculated without spin–orbit coupling, which would split Sn 5p."], "caution": "The crystal's structure or ground state is in some doubt; see the notes after the results.", "values": {"filled_shells": {"La 5d": {"electrons_per_atom": 2.1, "centre_eV": null, "lower_mark_eV": null, "upper_mark_eV": -0.2}, "La 4f": {"electrons_per_atom": 0.2, "centre_eV": -1.72, "lower_mark_eV": -4.4, "upper_mark_eV": -0.2}, "Sn 5s": {"electrons_per_atom": 1.3, "centre_eV": -7.08, "lower_mark_eV": -7.2, "upper_mark_eV": -6.4}, "Sn 5p": {"electrons_per_atom": 2.9, "centre_eV": -1.56, "lower_mark_eV": -3.0, "upper_mark_eV": -1.1}, "P 3p": {"electrons_per_atom": 3.7, "centre_eV": -2.76, "lower_mark_eV": -3.5, "upper_mark_eV": -1.8}}, "states_at_the_fermi_level_per_eV_per_atom": 0.84, "mean_states_per_eV_per_atom_in_ranges_from_the_fermi_level": {"−1.5 to 0 eV": 0.57, "−0.3 to 0 eV": 0.64, "0 to 0.3 eV": 0.96, "0 to 1.5 eV": 0.99}, "shares_at_the_fermi_level_percent": {"La 5d": 80, "La 4f": 8, "P 3p": 4, "Sn 5p": 3, "the rest": 6}, "states_at_the_fermi_level_per_eV_per_atom_of_its_element": {"La 5d": 1.18, "La 4f": 0.11, "Sn 5s": 0.009, "Sn 5p": 0.2, "P 3p": 0.11}}, "structure": {"cell": {"a": 9.326, "c": 9.212}, "sites": [["La", "16e", 0.0605, 0.1709, 0.3187], ["Sn", "4a", 0, 0, 0], ["P", "8d", 0.3704, 0.25, 0.125]], "relaxed_in": "r²SCAN+rVV10", "starting_structure": "a guess, made by putting other elements into another crystal's structure, and relaxing or resizing it with learned potentials"}, "ground_state": {"method": "r²SCAN+rVV10", "program": "our DFT code", "energy_above_hull_meV_per_atom": 77, "magnetic_order": "ferromagnetic", "kind_of_order_is_decided_in_this_method": false}, "notes_on_the_results": {"notes": ["Part of La 5d lies far down, among the s bands, which pull its lower mark down to −6.7 eV, and can pull its centre too, which comes out at −2.24 eV, so neither is given as a value.", "Within 1.5 eV of the Fermi level the density of states, per eV and atom and averaged over about 0.1 eV, is highest (1.83) at the upper end of that range. Within 1.5 eV of the Fermi level it is lowest (0.035) at −0.75 eV.", "The remaining notes are on the crystal's structure and ground state.", "The magnetic order is undecided, since a rougher run with opposed spins, which are slight within the atomic spheres, ended near or below parallel spins and wasn't followed up. DFT often gives a metal weak moments that the real one lacks, so this one's may not be real."]}, "run_times": {"this_property": ["Our DFT code, r²SCAN+rVV10 single point with density of states (14 atoms, 6×6×6 k-mesh, 10×10×10 k-mesh for the density of states, spin-polarised): 4.8 min on 16 vCPUs (Intel Xeon)."]}}